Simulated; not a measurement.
{"material": "Fm-3m Co₂MnGe(111) on R-3m Ge₄As₂Te₇(0001)", "family": "metals on semiconductors and insulators", "design": {"substrate": "Ge4As2Te7", "film": "Co2MnGe", "fit": 1}, "method": "One abrupt interface between two stoichiometric slabs in vacuum, at 0 K, with the film strained to the substrate. Indices are on the axes of each space group's standard setting. Each crystal was relaxed beforehand in r²SCAN+rVV10 in VASP. The learned potential PET-MAD ranked its faces and endings, and with D3 chose the arrangement, and but for magnetic metals and some other magnets set the film's thinning and inner displacements and each slab's far face, which DFT holds as they are. r²SCAN+rVV10 in our DFT code (PAW, 480 eV, dipole correction) relaxed up to 6 Å on each side of the interface, and the same atoms of each slab alone, for up to three pairs of endings. The values are those of the pair with the highest work of separation less the cost of its two cuts, which is the potential's less what the bare slabs gain in DFT. Band edges are those of the unstrained bulk crystals in HSE06, plus any spin–orbit shift, lined up by the atoms' potentials in each slab's middle, and followed to the interface along any field there. The spin–orbit shifts of Ge₄As₂Te₇ are HSE06's own, on that build. They're how far the whole zone's edges move, against the mean potential, when the coupling is turned on.", "check_against_measurements": {"summary": "The barriers were compared with published measurements on 249 pairs, whatever face was measured and with a pair's two barriers related by its measured gap, and were 0.45 eV off for electrons and 0.53 for holes (root mean square), with the largest misses on wide gaps. Their differences between two substrates under one metal beat predicting none, though for electrons only narrowly without the gaps of over 5 eV, but those between two metals on one substrate didn't: they were 0.44 eV off against 0.38, though 70% of those measured at 0.2 eV or more had the right sign. The works were compared with those of 62 pairs, mostly from liquid drops on ceramics or glass and then raised by 28% (the median by which the solid metals' calculated surface energies exceed their liquids' measured surface tensions), and were 0.76 J/m² too high on average, most of all on nitrides, SiC and diamond, and their differences were worse than predicting none (1.04 against 0.54 J/m²). The dipole is unchecked. Where two metals' barriers were calculated to differ by 0.65 eV or more, the measured difference was typically a third of that, so a ranking of metals is the calculation's, and may not hold in real contacts. The 25 electron barriers that were calculated at 0.6 eV or less, with 1.5 eV or more for holes, were 0.5 eV too low on average. About a fifth of the library was added after this comparison: most of its magnets, ordered alloys and semimetals, every crystal of over 24 atoms, and those with Pr, Nd or a noble gas. Eleven electron barriers with those metals, seven of them Cr's, were then 0.77 eV off, or 0.43 without Cr on BN, which was 2.2 eV too low. Three more were stopped unfinished.", "properties": {"electron barrier": {"bar": "missed, with an error in a change of substrate of 0.63 eV, against a bar of 0.40 and 1.31 for predicting no change", "least_change_taken_as_resolved": "0.65 eV"}, "hole barrier": {"bar": "missed, with an error in a change of substrate of 0.80 eV, against a bar of 0.40 and 1.71 for predicting no change", "least_change_taken_as_resolved": "0.8 eV"}}, "failed": {"a barrier's change between two metals on one substrate": "an error of 0.44 eV, against a bar of 0.40 and 0.38 for predicting no change", "work of separation": "an error in a change of 1.04 J/m², against a bar of 0.45 and 0.54 for predicting no change"}}, "known_limit": "Against measurements of liquid metals on crystals with a gap, this method's works of separation did worse than predicting no change. They are those of ideal, clean faces, and can be many times the measured ones, above all on diamond, SiC and nitrides. Our DFT code often warns that a k-mesh, which is shifted off Γ, lacks the crystal's symmetry. For 107 bulk crystals with that warning, the HSE06 gaps were within 0.1 eV of VASP's. Its effect on the slabs is untested.", "warnings": ["r²SCAN often makes a magnetic metal's moments too large, as it may Co₂MnGe's.", "Nothing tests how far the two crystals would react in time, or whether this interface could be grown. Other faces, endings or oxygen contents can give very different values."], "caution": "Some of these results are doubtful; see the notes after them.", "substrate": {"formula": "Ge4As2Te7", "space_group": "R-3m", "lattice_lengths_A": [4.142, 4.142, 70.963], "face": "(0001)", "cells_in_the_ending": 1, "outer_planes_before_relaxing": "Te, As at 1.5 Å", "on_the_relaxed_bare_face": "each element's outermost atom lies at a depth of 0.0 Å for Te, 1.5 Å for As and 5.1 Å for Ge", "hse06_gap_eV": 0.12, "r2scan_rvv10_gap_without_spin_orbit_coupling_eV": 0.11, "spin_orbit_coupling_included": true, "bare_ionisation_energy_eV": 4.48, "bare_electron_affinity_eV": 4.36}, "film": {"formula": "Co2MnGe", "space_group": "Fm-3m", "lattice_lengths_A": [5.669, 5.669, 5.669], "face": "(111)", "cells_in_the_ending": 1, "outer_planes_before_relaxing": "Co, Mn at 0.8 Å, Co at 1.6 Å, Ge at 2.5 Å", "on_the_relaxed_bare_face": "each element's outermost atom lies at a depth of 0.0 Å for Co, 0.7 Å for Mn and 2.3 Å for Ge", "note": "The lattice lengths are the unstrained crystal's, and the bare levels the strained film's.", "bare_work_function_eV": 4.23}, "fit": "1 cell of Co₂MnGe(111) on 1 of Ge₄As₂Te₇(0001), with [1-10] along [1-210], in 14.9 Å² and 29 atoms; the film is strained by +3.3% and +3.3% in the plane and −3.7% along its normal", "values": {"electron_barrier_eV": -0.09, "hole_barrier_eV": 0.21, "work_of_separation_J_per_m2": 2.47, "shortest_distance_across_A": 2.54, "interface_dipole_eV": -0.05}, "standard_errors": {"electron_barrier_eV": 0.2, "hole_barrier_eV": 0.2, "interface_dipole_eV": 0.2}, "definitions": {"electron_barrier_eV": "The substrate's conduction edge less the Fermi level.", "hole_barrier_eV": "The Fermi level less the substrate's valence edge.", "work_of_separation_J_per_m2": "The energy to part the interface into two relaxed slabs, with the film still strained.", "shortest_distance_across_A": "The shortest distance between an atom of the substrate and one of the film.", "interface_dipole_eV": "How far joining raises the film's levels against the substrate's, from where a common vacuum level puts them.", "standard_errors": "Rough allowances for tied endings, a field in a slab, charge in r²SCAN's bands or a semimetal's gap on the k-mesh. They aren't statistical, and leave out the method's own error."}, "search": ["the learned potential PET-MAD, with D3's dispersion, relaxed 32 placings of 2 pairs of endings, and has a work of separation of 2.43 J/m² for this one", "Ge₄As₂Te₇ ends, before relaxing and in one cell of its face, in Te, As at 1.5 Å", "Co₂MnGe ends, before relaxing and in one cell of its face, in Co, Mn at 0.8 Å, Co at 1.6 Å, Ge at 2.5 Å", "the potential has no spin, and was given Ni in place of Co and Cr in place of Mn", "in the search, magnetic Co₂MnGe kept its bulk's structure throughout"], "other_endings": [], "bonding": "shortest distance across 2.54 Å (Co–Te, the film's atom first); contacts within 1.17 times their covalent radii and 0.7 Å of both atoms' shortest: Co–Te 26.9 per nm² at 2.54–2.63 Å, Mn–Te 20.2 per nm² at 2.95–3.03 Å", "magnetism": ["bulk Co₂MnGe is ferromagnetic, with 1.0 µB on Co and 3.2 µB on Mn and 5.0 µB for each formula unit, which came lowest from 10 collinear starts in VASP's r²SCAN before it was relaxed, by 159 meV for each magnetic atom; longer and non-collinear orders weren't tried, and the real crystal's may differ", "in our DFT code's spheres, which differ from VASP's, its magnetic atoms nearest the interface have 3.4 µB on Mn and 0.9 µB on Co, against 3.4 µB on Mn and 1.7 µB on Co at the bare face; inside the slab they have 3.2 µB on Mn and 1.0 µB on Co", "with spins started as in the bulk, the joined cell has 21.1 µB, and its parts 21.7"], "moments_of_the_structures_atoms_bohr_magnetons": [0.0, 0.01, -0.0, 0.01, 0.0, 0.01, 0.0, 0.01, 0.0, 0.03, 0.0, 0.05, -0.0, -0.09, 1.15, 3.27, 1.12, -0.04, 1.06, 3.19, 0.99, -0.04, 1.09, 3.22, 1.12, -0.04, 1.21, 3.4, 0.91], "structure": {"cell_A": [[4.142, 0.0, 0.0], [-2.071, 3.587, 0.0], [0.0, 0.0, 48.0]], "symbols": "Te As Te Ge Te Ge Te Ge Te Ge Te As Te Ge Co Mn Co Ge Co Mn Co Ge Co Mn Co Ge Co Mn Co", "substrate_atoms": 13, "positions_from_the_learned_potential_A": [[0.0, 0.0, 7.12], [0.0, 2.39, 8.65], [2.08, 1.2, 10.49], [0.0, 0.0, 12.15], [0.0, 2.39, 13.95], [2.07, 1.2, 15.66], [0.0, 0.0, 17.42], [0.0, 2.39, 19.18], [2.07, 1.2, 20.9], [2.07, 3.59, 22.69], [-0.01, 2.41, 24.42], [2.05, 1.1, 26.01], [2.05, 3.52, 27.97], [-0.02, 2.29, 40.88], [2.05, 3.49, 40.09], [2.05, 1.1, 39.31], [-0.02, 2.29, 38.52], [2.05, 3.49, 37.73], [2.05, 1.1, 36.94], [-0.02, 2.29, 36.15], [2.05, 3.49, 35.36], [2.05, 1.1, 34.58], [-0.02, 2.29, 33.79], [2.05, 3.49, 33.0], [2.05, 1.1, 32.21], [-0.02, 2.29, 31.42], [2.05, 3.49, 30.63], [2.05, 1.1, 29.85], [-0.02, 2.29, 29.06]], "relaxed_positions_A": [[0.0, 0.0, 7.12], [0.0, 2.39, 8.65], [2.08, 1.2, 10.49], [0.0, 0.0, 12.15], [0.0, 2.39, 13.95], [2.07, 1.2, 15.66], [0.0, 0.0, 17.42], [0.0, 2.39, 19.18], [2.07, 1.2, 20.9], [2.07, 3.59, 22.69], [0.0, 2.44, 24.4], [1.95, 0.87, 26.04], [2.09, 3.64, 28.13], [0.0, 2.38, 41.07], [2.08, 3.58, 40.28], [2.08, 1.19, 39.49], [0.0, 2.38, 38.7], [2.08, 3.58, 37.92], [2.08, 1.19, 37.13], [0.0, 2.38, 36.34], [2.08, 3.58, 35.55], [2.08, 1.19, 34.76], [0.01, 2.38, 33.92], [2.08, 3.58, 33.13], [2.08, 1.19, 32.33], [0.01, 2.39, 31.54], [2.08, 3.58, 30.71], [2.08, 1.2, 29.91], [0.01, 2.39, 29.13]], "largest_force_eV_per_A": 0.046}, "notes_on_the_results": {"warnings": ["Spin–orbit coupling may close or invert Ge₄As₂Te₇'s gap, so its edges may be out by a few tenths of an eV.", "The Fermi level has reached r²SCAN's own conduction band, whose carriers hold it back, so the barriers are less sure. The edges are read just behind the relaxed atoms.", "A negative barrier's size isn't reliable, since the edges were corrected after the charge had settled, and the k-mesh misses the band's extremum. It means that there is little or no barrier, and that the other is about the gap.", "The comparison with measurements had no search of the whole zone, and took every spin–orbit shift from r²SCAN, so it doesn't test how the edges of Ge₄As₂Te₇ are found here."]}, "run_times": ["structure search with the learned potential PET-MAD and D3 (29 atoms): 77 s on 16 vCPUs (AMD EPYC).", "r²SCAN+rVV10 potentials and edges of a bulk crystal in our DFT code (13 atoms): 8 s on 16 vCPUs (AMD EPYC).", "HSE06 band edges of a bulk crystal in our DFT code (13 atoms): 43 s on 16 vCPUs (AMD EPYC).", "r²SCAN+rVV10 relaxation of a slab in our DFT code, 3 runs (13 to 29 atoms): 88 to 705 s each on 16 vCPUs (Intel Xeon).", "r²SCAN+rVV10 single point of a slab in our DFT code, 3 runs (13 to 29 atoms): 26 to 279 s each on 16 vCPUs (Intel Xeon).", "HSE06 band edges of Ge₄As₂Te₇, at listed points and over the zone, in our DFT code (13 atoms): 103 s on 16 vCPUs (AMD EPYC).", "HSE06 band edges of Ge₄As₂Te₇ over the zone, without and with spin–orbit coupling, each started from r²SCAN, in our DFT code (13 atoms): 436 s on 16 vCPUs (Intel Xeon)."]}